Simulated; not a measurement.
{"series": "Local modes of Mg_B–H_i(0) across hosts", "what_changes": "the host", "about": "These values are gathered from the members' own records, and the series may have further members that aren't given here. A pair of members is compared in the methods that have both. The methods disagree on it if two put it in opposite orders, each by more than any stated margin, and it's otherwise too close to tell if one is within that margin. Signs are counted likewise. A percentage is null where the mean size is within the margin. Agreement between methods doesn't show that they're right.", "quantities": [{"quantity": "the harmonic wavenumber of the highest local vibrational mode of the defect's light atoms and their neighbours, in cm⁻¹", "methods_and_checks": ["Plane-wave PAW DFT in VASP, by finite displacements, in cells of 64 to 224 sites. Each method relaxes the defect itself, on one fixed lattice. A mode counts as local only outside the host's phonon bands, so a defect with none may still vibrate faster than one whose mode lies in a gap between them. Another method's value is for the mode that is highest in r²SCAN, though it may not be that method's own highest. It's r²SCAN's value times their ratio, which may be from a smaller cell or fewer k-points. A small v is a vacancy. For modes of H, r²SCAN passed a check against 43 measured lines, mostly stretches, in Si, Ge, III–V and II–VI compounds and oxides. Taking the anharmonic fundamental where one is given, it was 3.3% off on average and 12% at worst, and its changes between defects in one host were 15% off, with the right sign in all 61 that were over 3%. Ten of those stretches have only a harmonic value, which was 5% too high on average. With the same anharmonic shifts, HSE06 was about 4% off (mostly too high), PBEsol 6% (mostly too low) and RPBE 3%."], "members": [{"member": "bulk hexagonal BN", "note": "In r²SCAN it lies 118% above the host's phonon bands. The light atom with the largest share is H (93%), which is nearest to N at 1.02 Å and Mg at 2.02 Å.", "r²SCAN": 3354.0, "HSE06": 3399.0, "PBEsol": 3201.0, "RPBE": 3313.0}, {"member": "cubic BN", "note": "In r²SCAN it lies 176% above the host's phonon bands. The light atom with the largest share is H (94%), which is nearest to N at 0.99 Å.", "r²SCAN": 3617.0, "HSE06": 3596.0, "PBEsol": 3364.0, "RPBE": 3475.0}], "agreement": {"margin": 10.0, "all methods": {"on_each_member's_sign": {"agree": 2, "disagree": 0}, "on_each_pair's_order": {"agree": 1, "disagree": 0}}, "HSE06 against r²SCAN": {"on_each_member's_sign": {"agree": 2, "disagree": 0}, "on_each_pair's_order": {"agree": 1, "disagree": 0}, "mean_difference": 12.0, "mean_absolute_difference_as_percent_of_the_mean_size": 0.9, "mean_absolute_difference_in_changes_between_members_as_percent_of_their_mean_size": 25.1}, "PBEsol against r²SCAN": {"on_each_member's_sign": {"agree": 2, "disagree": 0}, "on_each_pair's_order": {"agree": 1, "disagree": 0}, "mean_difference": -203.0, "mean_absolute_difference_as_percent_of_the_mean_size": 5.8, "mean_absolute_difference_in_changes_between_members_as_percent_of_their_mean_size": 38.0}, "RPBE against r²SCAN": {"on_each_member's_sign": {"agree": 2, "disagree": 0}, "on_each_pair's_order": {"agree": 1, "disagree": 0}, "mean_difference": -91.5, "mean_absolute_difference_as_percent_of_the_mean_size": 2.6, "mean_absolute_difference_in_changes_between_members_as_percent_of_their_mean_size": 38.4}}}]}